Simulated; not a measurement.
{"material": "Pm-3m PrMg(100) on P4mm BaTiO₃(100)", "family": "metals on semiconductors and insulators", "design": {"substrate": "BaTiO3", "film": "PrMg", "fit": 1}, "method": "One abrupt interface between two stoichiometric slabs in vacuum, at 0 K, with the film strained to the substrate. Indices are on the axes of each space group's standard setting. Each crystal was relaxed beforehand in r²SCAN+rVV10 in VASP. The learned potential PET-MAD ranked its faces and endings, and with D3 chose the arrangement, and but for magnetic metals and some other magnets set the film's thinning and inner displacements and each slab's far face, which DFT holds as they are. r²SCAN+rVV10 in our DFT code (PAW, 480 eV, dipole correction) relaxed up to 6 Å on each side of the interface, and the same atoms of each slab alone, for up to three pairs of endings. The values are those of the pair with the highest work of separation less the cost of its two cuts, which is the potential's less what the bare slabs gain in DFT. Band edges are those of the unstrained bulk crystals in HSE06, plus any spin–orbit shift from r²SCAN in VASP, lined up by the atoms' potentials in each slab's middle, and followed to the interface along any field there.", "check_against_measurements": {"summary": "The barriers were compared with published measurements on 249 pairs, whatever face was measured and with a pair's two barriers related by its measured gap, and were 0.45 eV off for electrons and 0.53 for holes (root mean square), with the largest misses on wide gaps. Their differences between two substrates under one metal beat predicting none, though for electrons only narrowly without the gaps of over 5 eV, but those between two metals on one substrate didn't: they were 0.44 eV off against 0.38, though 70% of those measured at 0.2 eV or more had the right sign. The works were compared with those of 62 pairs, mostly from liquid drops on ceramics or glass and then raised by 28% (the median by which the solid metals' calculated surface energies exceed their liquids' measured surface tensions), and were 0.76 J/m² too high on average, most of all on nitrides, SiC and diamond, and their differences were worse than predicting none (1.04 against 0.54 J/m²). The dipole is unchecked. Where two metals' barriers were calculated to differ by 0.65 eV or more, the measured difference was typically a third of that, so a ranking of metals is the calculation's, and may not hold in real contacts. The 25 electron barriers that were calculated at 0.6 eV or less, with 1.5 eV or more for holes, were 0.5 eV too low on average. About a fifth of the library was added after this comparison: most of its magnets, ordered alloys and semimetals, every crystal of over 24 atoms, and those with Pr, Nd or a noble gas. Eleven electron barriers with those metals, seven of them Cr's, were then 0.77 eV off, or 0.43 without Cr on BN, which was 2.2 eV too low. Three more were stopped unfinished.", "properties": {"electron barrier": {"bar": "missed, with an error in a change of substrate of 0.63 eV, against a bar of 0.40 and 1.31 for predicting no change", "least_change_taken_as_resolved": "0.65 eV"}, "hole barrier": {"bar": "missed, with an error in a change of substrate of 0.80 eV, against a bar of 0.40 and 1.71 for predicting no change", "least_change_taken_as_resolved": "0.8 eV"}}, "failed": {"a barrier's change between two metals on one substrate": "an error of 0.44 eV, against a bar of 0.40 and 0.38 for predicting no change", "work of separation": "an error in a change of 1.04 J/m², against a bar of 0.45 and 0.54 for predicting no change"}}, "known_limit": "Against measurements of liquid metals on crystals with a gap, this method's works of separation did worse than predicting no change. They are those of ideal, clean faces, and can be many times the measured ones, above all on diamond, SiC and nitrides.", "warnings": ["The 4f electrons of Pr are held in the core, as for a trivalent atom, by pslibrary's PAW files with an added f projector that was set by agreement with VASP.", "Nothing tests how far the two crystals would react in time, or whether this interface could be grown. Other faces, endings or oxygen contents can give very different values."], "caution": "Some of these results are doubtful; see the notes after them.", "substrate": {"formula": "BaTiO3", "space_group": "P4mm", "lattice_lengths_A": [3.976, 3.976, 4.038], "face": "(100)", "cells_in_the_ending": 1, "outer_planes_before_relaxing": "TiO₂, BaO at 2.0 Å", "on_the_relaxed_bare_face": "each element's outermost atom lies at a depth of 0.0 Å for O, 0.1 Å for Ti and 1.9 Å for Ba", "hse06_gap_eV": 3.28, "r2scan_rvv10_gap_without_spin_orbit_coupling_eV": 2.21, "spin_orbit_coupling_included": true, "bare_ionisation_energy_eV": 7.45, "bare_electron_affinity_eV": 4.16}, "film": {"formula": "PrMg", "space_group": "Pm-3m", "lattice_lengths_A": [3.909, 3.909, 3.909], "face": "(100)", "cells_in_the_ending": 1, "outer_planes_before_relaxing": "Pr, Mg at 2.0 Å", "on_the_relaxed_bare_face": "each element's outermost atom lies at a depth of 0.0 Å for Pr and 1.8 Å for Mg", "note": "The lattice lengths are the unstrained crystal's, and the bare levels the strained film's.", "bare_work_function_eV": 2.6}, "fit": "1 cell of PrMg(100) on 1 of BaTiO₃(100), with [001] along [010], in 16.1 Å² and 31 atoms; the film is strained by +3.3% and +1.7% in the plane and −4.8% along its normal", "values": {"electron_barrier_eV": 0.11, "hole_barrier_eV": 3.17, "work_of_separation_J_per_m2": 3.45, "shortest_distance_across_A": 2.53, "interface_dipole_eV": -1.68}, "standard_errors": {"electron_barrier_eV": 0.2, "hole_barrier_eV": 0.2, "interface_dipole_eV": 0.2}, "definitions": {"electron_barrier_eV": "The substrate's conduction edge less the Fermi level.", "hole_barrier_eV": "The Fermi level less the substrate's valence edge.", "work_of_separation_J_per_m2": "The energy to part the interface into two relaxed slabs, with the film still strained.", "shortest_distance_across_A": "The shortest distance between an atom of the substrate and one of the film.", "interface_dipole_eV": "How far joining raises the film's levels against the substrate's, from where a common vacuum level puts them.", "standard_errors": "Rough allowances for tied endings, a field in a slab, charge in r²SCAN's bands or a semimetal's gap on the k-mesh. They aren't statistical, and leave out the method's own error."}, "search": ["the learned potential PET-MAD, with D3's dispersion, relaxed 32 placings of 4 pairs of endings, and has a work of separation of 3.66 J/m² for this one", "BaTiO₃ ends, before relaxing and in one cell of its face, in TiO₂, BaO at 2.0 Å", "PrMg ends, before relaxing and in one cell of its face, in Pr, Mg at 2.0 Å", "the potential has no spin, and was given La in place of Pr"], "other_endings": [], "bonding": "shortest distance across 2.53 Å (Pr–O, the film's atom first); contacts within 1.17 times their covalent radii and 0.7 Å of both atoms' shortest: Pr–O 24.9 per nm² at 2.53–2.54 Å", "structure": {"cell_A": [[3.976, 0.0, 0.0], [0.0, 4.038, 0.0], [0.0, 0.0, 43.2]], "symbols": "Ba O Ti O O Ba O Ti O O Ba O Ti O O Ba O Ti O O Ba O Ti O O Mg Pr Mg Pr Mg Pr", "substrate_atoms": 25, "positions_from_the_learned_potential_A": [[0.01, 0.02, 6.9], [1.98, 1.97, 6.85], [2.0, 2.07, 8.75], [1.99, 3.97, 8.76], [3.97, 1.98, 8.76], [0.0, 0.01, 10.8], [1.99, 1.97, 10.79], [1.99, 2.09, 12.76], [1.99, 3.95, 12.76], [0.0, 1.97, 12.76], [0.0, 0.01, 14.75], [1.99, 1.97, 14.75], [1.99, 2.09, 16.74], [1.99, 3.95, 16.74], [0.0, 1.97, 16.74], [0.0, 0.01, 18.73], [1.99, 1.97, 18.73], [1.98, 2.01, 20.64], [1.99, 4.0, 20.75], [0.0, 2.0, 20.76], [3.97, 4.02, 22.63], [1.99, 2.0, 22.79], [1.98, 2.0, 24.66], [1.99, 4.02, 24.87], [0.0, 2.0, 24.9], [1.99, 1.99, 36.35], [0.0, 4.01, 34.41], [1.99, 1.99, 32.46], [0.0, 4.01, 30.56], [1.99, 1.99, 28.57], [3.97, 4.01, 26.45]], "relaxed_positions_A": [[0.01, 0.02, 6.9], [1.98, 1.97, 6.85], [2.0, 2.07, 8.75], [1.99, 3.97, 8.76], [3.97, 1.98, 8.76], [0.0, 0.01, 10.8], [1.99, 1.97, 10.79], [1.99, 2.09, 12.76], [1.99, 3.95, 12.76], [0.0, 1.97, 12.76], [0.0, 0.01, 14.75], [1.99, 1.97, 14.75], [1.99, 2.09, 16.74], [1.99, 3.95, 16.74], [0.0, 1.97, 16.74], [0.0, 0.01, 18.73], [1.99, 1.97, 18.73], [1.99, 2.02, 20.68], [1.99, 3.99, 20.75], [0.0, 1.99, 20.76], [3.98, 4.02, 22.64], [1.99, 1.99, 22.78], [1.99, 2.0, 24.69], [1.99, 4.01, 24.86], [0.0, 2.0, 24.91], [1.99, 1.99, 36.21], [-0.0, 4.01, 34.27], [1.99, 2.0, 32.32], [0.0, 4.02, 30.47], [1.99, 2.0, 28.53], [3.98, 4.02, 26.43]], "largest_force_eV_per_A": 0.019}, "notes_on_the_results": {"warnings": ["The Fermi level has reached r²SCAN's own conduction band, whose carriers hold it back, so the barriers are less sure. The edges are read just behind the relaxed atoms."]}, "run_times": ["structure search with the learned potential PET-MAD and D3 (31 atoms): 141 s on 16 vCPUs (AMD EPYC).", "r²SCAN+rVV10 potentials and edges of a bulk crystal in our DFT code (5 atoms): 7 s on 16 vCPUs (Intel Xeon).", "HSE06 band edges of a bulk crystal in our DFT code (5 atoms): 14 s on 16 vCPUs (Intel Xeon).", "r²SCAN+rVV10 relaxation of a slab in our DFT code, 2 runs (25 to 31 atoms): 19 to 94 s each on 16 vCPUs (AMD EPYC, Intel Xeon).", "r²SCAN+rVV10 single point of a slab in our DFT code, 2 runs (25 to 31 atoms): 30 to 74 s each on 16 vCPUs (Intel Xeon).", "r²SCAN+rVV10 relaxation of a slab in our DFT code (6 atoms): 30 s on 16 vCPUs (Intel Xeon).", "r²SCAN+rVV10 single point of a slab in our DFT code (6 atoms): 19 s on 16 vCPUs (AMD EPYC)."]}